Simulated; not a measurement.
{"formula": "La6Pt13Zn4", "space_group": "Im-3m", "property": "plasma frequency and Fermi velocity", "method": {"name": "r²SCAN", "program": "The DFT code and BoltzTraP2 26.3.1", "known_error": "In our tests on 28 metals, its plasma frequencies missed the measured ones by 13% in the median and were mostly too high, most of all in the magnets Fe and FeSn, at 1.7 and 2.6 times the measured."}, "notes": ["BoltzTraP2 interpolated the bands from 328 irreducible k-points. The sums over the Fermi surface are at 300 K, without spin–orbit coupling. The plasma frequency is Drude's, unscreened. All electrons are taken to have one mean free path λ, which isn't calculated. Correlations that make electrons heavier are left out."], "values": {"plasma_frequency_eV": 2.63, "rms_fermi_velocity_1e5_m_per_s": 3.67, "resistivity_times_mean_free_path_1e-16_ohm_m2": 29.4}, "structure": {"cell": {"a": 9.721}, "sites": [["La", "12e", 0.3036, 0, 0], ["Pt", "2a", 0, 0, 0], ["Pt", "24h", 0, 0.3243, 0.3243], ["Zn", "8c", 0.25, 0.25, 0.25]], "relaxed_in": "r²SCAN", "starting_structure": "a guess, made by putting other elements into another crystal's structure, and relaxing or resizing it with learned potentials"}, "ground_state": {"method": "r²SCAN", "program": "dft", "energy_above_hull_meV_per_atom": 0, "magnetic_order": "none"}, "notes_on_the_results": {"notes": ["On their own k-mesh, these sums have 0.39 states per eV and atom at the Fermi level."]}, "run_times": {"this_property": ["r²SCAN single point with band energies, 9 runs (23 atoms, 5×5×5 k-mesh): from 10 s (bands at 16 k-points) to 83 s (bands at 145 k-points) on 16 vCPUs, summing to 6.2 min.", "BoltzTraP2, band interpolation and Boltzmann transport, 5 runs (23 atoms, 7 bands): from 3 s (16 irreducible k-points) to 5 s (328 irreducible k-points) on 4 vCPUs (AMD EPYC), summing to 18 s.", "Together these used 1.7 vCPU-hours."]}}